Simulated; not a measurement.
{"formula": "Lu3ScO6", "space_group": "R-3", "property": "Raman spectrum", "method": {"name": "harmonic modes at Γ, from force constants, Born charges and Raman tensors by perturbation theory in r²SCAN, with Placzek's formula for a powder's areas at 532 nm and 300 K, off resonance", "program": "The DFT code, with our own scripts for the modes, their symmetries and their areas", "known_error": "In our tests on 40 insulators, half of 110 measured Raman lines were met within 1.4%, and nine in ten within 7%; the line of largest area was the one that is measured strongest in 8 of 10 crystals (whose spectra we took from memory), and no efficiency was set against a measured one."}, "notes": ["Strongest means of largest area. Widths aren't calculated, and a narrow line may stand taller.", "Only a few kinds of bond are examined in naming a mode's motion, so it may also stretch others.", "The remaining notes are on the crystal's structure and ground state.", "The gap in r²SCAN is typically 20 to 30% too narrow, by our tests."], "caution": "Some of these results are doubtful; see the notes after them.", "structure": {"cell": {"a": 9.266, "c": 10.786}, "sites": [["Lu", "18f", 0.0411, 0.2666, 0.2062], ["Sc", "3a", 0, 0, 0], ["Sc", "3b", 0, 0, 0.5], ["O", "18f", 0.0258, 0.2112, 0.4024], ["O", "18f", 0.0279, 0.1865, 0.8771]], "relaxed_in": "r²SCAN", "starting_structure": "a guess, made by putting other elements into another crystal's structure, and relaxing or resizing it with learned potentials"}, "values": {"lines_allowed_by_symmetry": 18, "strongest_line_cm-1": 357, "strongest_line_percent_of_area": 18, "strongest_line_efficiency_1e-9_per_cm_per_sr": 45, "total_efficiency_1e-9_per_cm_per_sr": 250, "lines": [{"frequency_cm-1": 113, "symmetry": "Ag", "area_percent_of_strongest": 12, "kinetic_energy_and_motion": "Lu 98%"}, {"frequency_cm-1": 127, "symmetry": "Eg", "area_percent_of_strongest": 22, "kinetic_energy_and_motion": "Lu 99%"}, {"frequency_cm-1": 134, "symmetry": "Ag", "area_percent_of_strongest": 27, "kinetic_energy_and_motion": "Lu 99%"}, {"frequency_cm-1": 154, "symmetry": "Eg", "area_percent_of_strongest": 27, "kinetic_energy_and_motion": "Lu 97%"}, {"frequency_cm-1": 177, "symmetry": "Ag", "area_percent_of_strongest": 3, "kinetic_energy_and_motion": "Lu 98%"}, {"frequency_cm-1": 194, "symmetry": "Eg", "area_percent_of_strongest": 19, "kinetic_energy_and_motion": "Lu 98%"}, {"frequency_cm-1": 286, "symmetry": "Eg", "area_percent_of_strongest": 78, "kinetic_energy_and_motion": "O 98%"}, {"frequency_cm-1": 322, "symmetry": "Ag", "area_percent_of_strongest": 7, "kinetic_energy_and_motion": "O 100%; stretches Lu–O"}, {"frequency_cm-1": 357, "symmetry": "Eg", "area_percent_of_strongest": 100, "kinetic_energy_and_motion": "O 99%; stretches Lu–O"}, {"frequency_cm-1": 391, "symmetry": "Eg", "area_percent_of_strongest": 33, "kinetic_energy_and_motion": "O 99%; stretches Lu–O"}, {"frequency_cm-1": 393, "symmetry": "Ag", "area_percent_of_strongest": 51, "kinetic_energy_and_motion": "O 99%; stretches Lu–O"}, {"frequency_cm-1": 399, "symmetry": "Ag", "area_percent_of_strongest": 5, "kinetic_energy_and_motion": "O 98%"}, {"frequency_cm-1": 434, "symmetry": "Ag", "area_percent_of_strongest": 12, "kinetic_energy_and_motion": "O 100%; stretches Lu–O"}, {"frequency_cm-1": 478, "symmetry": "Eg", "area_percent_of_strongest": 71, "kinetic_energy_and_motion": "O 99%; stretches Lu–O"}, {"frequency_cm-1": 519, "symmetry": "Eg", "area_percent_of_strongest": 34, "kinetic_energy_and_motion": "O 100%; stretches Lu–O"}, {"frequency_cm-1": 594, "symmetry": "Eg", "area_percent_of_strongest": 10, "kinetic_energy_and_motion": "O 99%; stretches Lu–O"}, {"frequency_cm-1": 622, "symmetry": "Ag", "area_percent_of_strongest": 18, "kinetic_energy_and_motion": "O 99%; stretches Lu–O and Sc–O"}, {"frequency_cm-1": 659, "symmetry": "Ag", "area_percent_of_strongest": 17, "kinetic_energy_and_motion": "O 100%; stretches Lu–O and Sc–O"}], "optical_modes_by_where_symmetry_allows_them": {"Raman": "9Ag + 9Eg", "infrared": "10Au + 10Eu"}, "mean_electronic_permittivity": 3.94}, "ground_state": {"method": "r²SCAN", "program": "dft", "energy_above_hull_meV_per_atom": 0, "magnetic_order": "none"}, "notes_on_the_results": {"notes": ["The line at 286 cm⁻¹ is 78% as strong as the strongest, so the calculation's error could make them change places.", "For the three strongest lines, the sites with at least 15% of the kinetic energy are: O1 (81%) and O2 (18%) in the Eg line at 357 cm⁻¹; O2 (84%) in the Eg line at 286 cm⁻¹; O2 (73%) and O1 (26%) in the Eg line at 478 cm⁻¹. An element's sites are numbered in the structure's order.", "A separate calculation of its harmonic spectrum, by frozen waves, found no imaginary mode at its own wavevectors."]}, "run_times": {"this_property": ["r²SCAN DFPT Γ-point phonons, permittivity and Born charges with their ground state (20 atoms, 54 k-points, further k-points of its own for the field's response): 61 s on 16 vCPUs (AMD EPYC).", "r²SCAN DFPT Raman tensors and χ⁽²⁾ with their ground state (20 atoms, 3×3×3 k-mesh, further k-points of its own for the field's response): 2.2 min on 16 vCPUs (AMD EPYC).", "Together these used 52 vCPU-minutes."]}}